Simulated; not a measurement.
{"material": "R-3m MoB₂(10-14) on Fm-3m AgBr(100)", "family": "metals on semiconductors and insulators", "design": {"substrate": "AgBr", "film": "MoB2", "fit": 1}, "method": "One abrupt interface between two stoichiometric slabs in vacuum, at 0 K, with the film strained to the substrate. Indices are on the axes of each space group's standard setting. Each crystal was relaxed beforehand in r²SCAN+rVV10 in VASP. The learned potential PET-MAD ranked its faces and endings, and with D3 chose the arrangement, and but for magnetic metals and some other magnets set the film's thinning and inner displacements and each slab's far face, which DFT holds as they are. r²SCAN+rVV10 in our DFT code (PAW, 480 eV, dipole correction) relaxed up to 6 Å on each side of the interface, and the same atoms of each slab alone, for up to three pairs of endings. The values are those of the pair with the highest work of separation less the cost of its two cuts, which is the potential's less what the bare slabs gain in DFT. Band edges are those of the unstrained bulk crystals in HSE06, plus any spin–orbit shift from r²SCAN in VASP, lined up by the atoms' potentials in each slab's middle, and followed to the interface along any field there.", "check_against_measurements": {"summary": "The barriers were compared with published measurements on 249 pairs, whatever face was measured and with a pair's two barriers related by its measured gap, and were 0.45 eV off for electrons and 0.53 for holes (root mean square), with the largest misses on wide gaps. Their differences between two substrates under one metal beat predicting none, though for electrons only narrowly without the gaps of over 5 eV, but those between two metals on one substrate didn't: they were 0.44 eV off against 0.38, though 70% of those measured at 0.2 eV or more had the right sign. The works were compared with those of 62 pairs, mostly from liquid drops on ceramics or glass and then raised by 28% (the median by which the solid metals' calculated surface energies exceed their liquids' measured surface tensions), and were 0.76 J/m² too high on average, most of all on nitrides, SiC and diamond, and their differences were worse than predicting none (1.04 against 0.54 J/m²). The dipole is unchecked. Where two metals' barriers were calculated to differ by 0.65 eV or more, the measured difference was typically a third of that, so a ranking of metals is the calculation's, and may not hold in real contacts. The 25 electron barriers that were calculated at 0.6 eV or less, with 1.5 eV or more for holes, were 0.5 eV too low on average. About a fifth of the library was added after this comparison: most of its magnets, ordered alloys and semimetals, every crystal of over 24 atoms, and those with Pr, Nd or a noble gas. Eleven electron barriers with those metals, seven of them Cr's, were then 0.77 eV off, or 0.43 without Cr on BN, which was 2.2 eV too low. Three more were stopped unfinished.", "properties": {"electron barrier": {"bar": "missed, with an error in a change of substrate of 0.63 eV, against a bar of 0.40 and 1.31 for predicting no change", "least_change_taken_as_resolved": "0.65 eV"}, "hole barrier": {"bar": "missed, with an error in a change of substrate of 0.80 eV, against a bar of 0.40 and 1.71 for predicting no change", "least_change_taken_as_resolved": "0.8 eV"}}, "failed": {"a barrier's change between two metals on one substrate": "an error of 0.44 eV, against a bar of 0.40 and 0.38 for predicting no change", "work of separation": "an error in a change of 1.04 J/m², against a bar of 0.45 and 0.54 for predicting no change"}}, "known_limit": "Against measurements of liquid metals on crystals with a gap, this method's works of separation did worse than predicting no change. They are those of ideal, clean faces, and can be many times the measured ones, above all on diamond, SiC and nitrides. Our DFT code often warns that a k-mesh, which is shifted off Γ, lacks the crystal's symmetry. For 107 bulk crystals with that warning, the HSE06 gaps were within 0.1 eV of VASP's. Its effect on the slabs is untested.", "warnings": ["Nothing tests how far the two crystals would react in time, or whether this interface could be grown. Other faces, endings or oxygen contents can give very different values."], "substrate": {"formula": "AgBr", "space_group": "Fm-3m", "lattice_lengths_A": [5.74, 5.74, 5.74], "face": "(100)", "cells_in_the_ending": 1, "outer_planes_before_relaxing": "AgBr, AgBr at 2.9 Å", "on_the_relaxed_bare_face": "each element's outermost atom lies at a depth of 0.0 Å for Br and 0.6 Å for Ag", "hse06_gap_eV": 1.94, "r2scan_rvv10_gap_without_spin_orbit_coupling_eV": 1.24, "spin_orbit_coupling_included": true, "bare_ionisation_energy_eV": 6.25, "bare_electron_affinity_eV": 4.31}, "film": {"formula": "MoB2", "space_group": "R-3m", "lattice_lengths_A": [3.009, 3.009, 20.905], "face": "(10-14)", "cells_in_the_ending": 1, "outer_planes_before_relaxing": "MoB₂, MoB₂ at 1.0 Å, MoB₂ at 2.4 Å", "on_the_relaxed_bare_face": "each element's outermost atom lies at a depth of 0.0 Å for B and 0.1 Å for Mo", "note": "The lattice lengths are the unstrained crystal's, and the bare levels the strained film's.", "bare_work_function_eV": 4.73}, "fit": "4 cells of MoB₂(10-14) on 6 of AgBr(100), with [20-2-1] along [011], in 98.8 Å² and 216 atoms; the film is strained by +4.2% and +1.1% in the plane and −0.9% along its normal", "values": {"electron_barrier_eV": 0.71, "hole_barrier_eV": 1.24, "work_of_separation_J_per_m2": 1.22, "shortest_distance_across_A": 2.24, "interface_dipole_eV": -0.28}, "standard_errors": {}, "definitions": {"electron_barrier_eV": "The substrate's conduction edge less the Fermi level.", "hole_barrier_eV": "The Fermi level less the substrate's valence edge.", "work_of_separation_J_per_m2": "The energy to part the interface into two relaxed slabs, with the film still strained.", "shortest_distance_across_A": "The shortest distance between an atom of the substrate and one of the film.", "interface_dipole_eV": "How far joining raises the film's levels against the substrate's, from where a common vacuum level puts them."}, "search": ["the learned potential PET-MAD, with D3's dispersion, relaxed 32 placings, and has a work of separation of 1.13 J/m² for this one", "AgBr ends, before relaxing and in one cell of its face, in AgBr, AgBr at 2.9 Å", "MoB₂ ends, before relaxing and in one cell of its face, in MoB₂, MoB₂ at 1.0 Å, MoB₂ at 2.4 Å"], "other_endings": [], "bonding": "shortest distance across 2.24 Å (B–Ag, the film's atom first); contacts within 1.17 times their covalent radii and 0.7 Å of both atoms' shortest: B–Ag 6.1 per nm² at 2.24–2.27 Å, Mo–Br 5.1 per nm² at 2.77–2.86 Å, Mo–Ag 5.1 per nm² at 2.82–2.90 Å", "structure": {"cell_A": [[8.117, 0.0, 0.0], [0.0, 12.176, 0.0], [0.0, 0.0, 46.08]], "symbols": "Ag Br Ag Br Ag Br Ag Br Ag Br Ag Br Ag Br Ag Br Ag Br Ag Br Ag Br Ag Br Ag Br Ag Br Ag Br Ag Br Ag Br Ag Br Ag Br Ag Br Ag Br Ag Br Ag Br Ag Br Ag Br Ag Br Ag Br Ag Br Ag Br Ag Br Ag Br Ag Br Ag Br Ag Br Ag Br Ag Br Ag Br Ag Br Ag Br Ag Br Ag Br Ag Br Ag Br Ag Br Ag Br Ag Br Ag Br Ag Br B Mo B B Mo B B Mo B B Mo B B Mo B B Mo B B Mo B B Mo B B Mo B B Mo B B Mo B B Mo B B Mo B B Mo B B Mo B B Mo B B Mo B B Mo B B Mo B B Mo B B Mo B B Mo B B Mo B B Mo B B Mo B B Mo B B Mo B B Mo B B Mo B B Mo B B Mo B B Mo B B Mo B B Mo B B Mo B B Mo B B Mo B B Mo B B Mo B B Mo B", "substrate_atoms": 96, "positions_from_the_learned_potential_A": [[2.03, 2.05, 6.99], [8.11, 0.02, 6.69], [0.01, 0.01, 9.55], [2.04, 2.04, 9.76], [2.03, 2.03, 12.58], [0.0, 0.0, 12.58], [0.0, 0.0, 15.45], [2.03, 2.03, 15.45], [2.03, 2.03, 18.32], [0.0, 0.0, 18.32], [0.0, 0.0, 21.19], [2.03, 2.03, 21.19], [2.02, 1.99, 24.15], [0.05, 12.17, 24.28], [0.02, 11.59, 27.22], [1.92, 1.99, 27.11], [2.03, 6.1, 6.99], [8.11, 4.08, 6.69], [0.01, 4.07, 9.55], [2.04, 6.1, 9.76], [2.03, 6.09, 12.58], [0.0, 4.06, 12.58], [0.0, 4.06, 15.45], [2.03, 6.09, 15.45], [2.03, 6.09, 18.32], [0.0, 4.06, 18.32], [0.0, 4.06, 21.19], [2.03, 6.09, 21.19], [2.02, 6.06, 24.04], [0.05, 4.01, 24.3], [0.03, 4.61, 27.23], [2.34, 6.27, 26.85], [2.03, 10.16, 6.99], [8.11, 8.13, 6.69], [0.01, 8.13, 9.55], [2.04, 10.16, 9.76], [2.03, 10.15, 12.58], [0.0, 8.12, 12.58], [0.0, 8.12, 15.45], [2.03, 10.15, 15.45], [2.03, 10.15, 18.32], [0.0, 8.12, 18.32], [0.0, 8.12, 21.19], [2.03, 10.15, 21.19], [2.02, 10.11, 24.04], [0.04, 8.09, 24.19], [0.02, 8.1, 27.16], [2.34, 9.92, 26.85], [6.09, 2.05, 6.99], [4.05, 0.02, 6.69], [4.06, 0.01, 9.55], [6.09, 2.04, 9.76], [6.09, 2.03, 12.58], [4.06, 0.0, 12.58], [4.06, 0.0, 15.45], [6.09, 2.03, 15.45], [6.09, 2.03, 18.32], [4.06, 0.0, 18.32], [4.06, 0.0, 21.19], [6.09, 2.03, 21.19], [6.05, 1.99, 24.1], [3.98, 0.01, 24.03], [4.37, 0.03, 27.82], [5.95, 2.01, 26.86], [6.09, 6.1, 6.99], [4.05, 4.08, 6.69], [4.06, 4.07, 9.55], [6.09, 6.1, 9.76], [6.09, 6.09, 12.58], [4.06, 4.06, 12.58], [4.06, 4.06, 15.45], [6.09, 6.09, 15.45], [6.09, 6.09, 18.32], [4.06, 4.06, 18.32], [4.06, 4.06, 21.19], [6.09, 6.09, 21.19], [6.05, 6.02, 23.89], [3.97, 3.98, 24.04], [4.36, 4.0, 27.81], [5.99, 6.06, 26.55], [6.09, 10.16, 6.99], [4.05, 8.13, 6.69], [4.06, 8.13, 9.55], [6.09, 10.16, 9.76], [6.09, 10.15, 12.58], [4.06, 8.12, 12.58], [4.06, 8.12, 15.45], [6.09, 10.15, 15.45], [6.09, 10.15, 18.32], [4.06, 8.12, 18.32], [4.06, 8.12, 21.19], [6.09, 10.15, 21.19], [6.06, 10.12, 23.89], [4.01, 8.09, 23.95], [4.49, 8.09, 27.6], [5.99, 10.13, 26.55], [6.9, 0.48, 39.26], [0.53, 2.01, 39.31], [2.26, 0.49, 39.39], [2.82, 2.01, 38.87], [4.59, 3.53, 38.51], [6.42, 2.01, 38.64], [7.89, 2.01, 37.21], [1.64, 0.49, 37.15], [3.53, 2.01, 37.15], [3.9, 3.53, 36.35], [5.82, 2.01, 36.26], [7.69, 3.53, 36.19], [0.99, 0.48, 34.93], [2.86, 2.0, 34.87], [4.78, 0.49, 34.81], [5.15, 2.01, 34.02], [7.07, 3.53, 33.96], [0.82, 2.0, 33.92], [2.23, 2.01, 32.66], [4.11, 0.48, 32.59], [6.02, 2.01, 32.49], [6.4, 3.53, 31.7], [0.18, 2.01, 31.7], [2.02, 3.54, 31.66], [3.51, 0.46, 30.28], [5.37, 2.01, 30.3], [7.15, 0.49, 30.04], [7.63, 2.01, 29.5], [1.34, 3.41, 29.53], [3.12, 2.0, 29.77], [6.9, 3.53, 39.26], [0.53, 5.05, 39.31], [2.26, 3.53, 39.39], [2.82, 5.05, 38.87], [4.59, 6.58, 38.51], [6.42, 5.05, 38.64], [7.89, 5.05, 37.21], [1.64, 3.53, 37.15], [3.53, 5.05, 37.15], [3.9, 6.57, 36.35], [5.82, 5.06, 36.26], [7.69, 6.57, 36.19], [0.99, 3.52, 34.93], [2.86, 5.05, 34.87], [4.78, 3.53, 34.81], [5.15, 5.05, 34.02], [7.07, 6.58, 33.95], [0.82, 5.05, 33.9], [2.24, 5.06, 32.64], [4.11, 3.53, 32.59], [6.04, 5.06, 32.49], [6.41, 6.58, 31.68], [0.19, 5.06, 31.65], [2.04, 6.57, 31.58], [3.51, 3.55, 30.28], [5.32, 5.05, 30.33], [7.15, 3.53, 30.04], [7.64, 5.03, 29.41], [1.33, 6.57, 29.44], [3.14, 5.04, 29.54], [6.9, 6.57, 39.26], [0.53, 8.1, 39.31], [2.26, 6.58, 39.39], [2.82, 8.1, 38.87], [4.59, 9.62, 38.51], [6.42, 8.1, 38.64], [7.89, 8.1, 37.21], [1.64, 6.57, 37.15], [3.53, 8.1, 37.15], [3.9, 9.62, 36.35], [5.82, 8.1, 36.26], [7.69, 9.62, 36.19], [0.99, 6.57, 34.93], [2.86, 8.09, 34.87], [4.78, 6.57, 34.81], [5.15, 8.1, 34.02], [7.07, 9.61, 33.95], [0.82, 8.09, 33.89], [2.24, 8.09, 32.62], [4.12, 6.58, 32.57], [6.04, 8.09, 32.49], [6.41, 9.61, 31.68], [0.19, 8.1, 31.63], [2.04, 9.61, 31.58], [3.48, 6.57, 30.26], [5.3, 8.1, 30.33], [7.14, 6.56, 30.01], [7.6, 8.09, 29.39], [1.33, 9.62, 29.44], [3.17, 8.09, 29.51], [6.9, 9.62, 39.26], [0.53, 11.14, 39.31], [2.26, 9.62, 39.39], [2.82, 11.14, 38.87], [4.59, 0.49, 38.51], [6.42, 11.14, 38.64], [7.89, 11.14, 37.21], [1.64, 9.62, 37.15], [3.53, 11.14, 37.15], [3.9, 0.48, 36.35], [5.82, 11.14, 36.26], [7.69, 0.49, 36.19], [0.99, 9.61, 34.93], [2.86, 11.13, 34.87], [4.78, 9.62, 34.81], [5.15, 11.14, 34.02], [7.07, 0.48, 33.96], [0.82, 11.13, 33.9], [2.24, 11.13, 32.64], [4.12, 9.61, 32.57], [6.04, 11.13, 32.49], [6.4, 0.48, 31.7], [0.19, 11.13, 31.65], [2.02, 0.47, 31.65], [3.48, 9.62, 30.26], [5.32, 11.14, 30.33], [7.14, 9.62, 30.01], [7.65, 11.16, 29.41], [1.34, 0.6, 29.53], [3.14, 11.15, 29.54]], "relaxed_positions_A": [[2.03, 2.05, 6.99], [8.11, 0.02, 6.69], [0.01, 0.01, 9.55], [2.04, 2.04, 9.76], [2.03, 2.03, 12.58], [0.0, 0.0, 12.58], [0.0, 0.0, 15.45], [2.03, 2.03, 15.45], [2.03, 2.03, 18.32], [0.0, 0.0, 18.32], [0.0, 0.0, 21.19], [2.03, 2.03, 21.19], [2.09, 2.01, 24.2], [0.07, 12.27, 24.42], [-0.07, 11.66, 27.34], [1.83, 2.01, 27.32], [2.03, 6.1, 6.99], [8.11, 4.08, 6.69], [0.01, 4.07, 9.55], [2.04, 6.1, 9.76], [2.03, 6.09, 12.58], [0.0, 4.06, 12.58], [0.0, 4.06, 15.45], [2.03, 6.09, 15.45], [2.03, 6.09, 18.32], [0.0, 4.06, 18.32], [0.0, 4.06, 21.19], [2.03, 6.09, 21.19], [2.1, 6.02, 24.03], [0.07, 3.93, 24.43], [-0.07, 4.54, 27.35], [2.2, 6.29, 26.87], [2.03, 10.16, 6.99], [8.11, 8.13, 6.69], [0.01, 8.13, 9.55], [2.04, 10.16, 9.76], [2.03, 10.15, 12.58], [0.0, 8.12, 12.58], [0.0, 8.12, 15.45], [2.03, 10.15, 15.45], [2.03, 10.15, 18.32], [0.0, 8.12, 18.32], [0.0, 8.12, 21.19], [2.03, 10.15, 21.19], [2.1, 10.18, 24.03], [0.18, 8.1, 23.98], [0.01, 8.1, 27.34], [2.2, 9.91, 26.87], [6.09, 2.05, 6.99], [4.05, 0.02, 6.69], [4.06, 0.01, 9.55], [6.09, 2.04, 9.76], [6.09, 2.03, 12.58], [4.06, 0.0, 12.58], [4.06, 0.0, 15.45], [6.09, 2.03, 15.45], [6.09, 2.03, 18.32], [4.06, 0.0, 18.32], [4.06, 0.0, 21.19], [6.09, 2.03, 21.19], [6.11, 2.01, 24.23], [4.08, 0.06, 24.15], [4.44, -0.73, 27.75], [5.39, 2.01, 27.65], [6.09, 6.1, 6.99], [4.05, 4.08, 6.69], [4.06, 4.07, 9.55], [6.09, 6.1, 9.76], [6.09, 6.09, 12.58], [4.06, 4.06, 12.58], [4.06, 4.06, 15.45], [6.09, 6.09, 15.45], [6.09, 6.09, 18.32], [4.06, 4.06, 18.32], [4.06, 4.06, 21.19], [6.09, 6.09, 21.19], [6.16, 6.04, 23.8], [4.08, 3.97, 24.15], [4.44, 4.76, 27.75], [6.2, 6.28, 26.4], [6.09, 10.16, 6.99], [4.05, 8.13, 6.69], [4.06, 8.13, 9.55], [6.09, 10.16, 9.76], [6.09, 10.15, 12.58], [4.06, 8.12, 12.58], [4.06, 8.12, 15.45], [6.09, 10.15, 15.45], [6.09, 10.15, 18.32], [4.06, 8.12, 18.32], [4.06, 8.12, 21.19], [6.09, 10.15, 21.19], [6.16, 10.14, 23.81], [4.03, 8.1, 23.94], [4.49, 8.1, 27.76], [6.2, 9.93, 26.41], [6.88, 0.49, 39.4], [0.51, 2.01, 39.46], [2.24, 0.49, 39.53], [2.8, 2.01, 39.01], [4.57, 3.54, 38.65], [6.4, 2.01, 38.78], [7.88, 2.01, 37.35], [1.63, 0.49, 37.29], [3.51, 2.01, 37.29], [3.88, 3.53, 36.49], [5.8, 2.02, 36.4], [7.67, 3.54, 36.33], [0.97, 0.48, 35.07], [2.85, 2.01, 35.01], [4.77, 0.49, 34.95], [5.15, 2.01, 34.17], [7.05, 3.54, 34.1], [0.82, 2.01, 34.05], [2.21, 2.01, 32.8], [4.1, 0.5, 32.71], [6.02, 2.01, 32.65], [6.37, 3.53, 31.84], [0.16, 2.01, 31.86], [2.02, 3.53, 31.76], [3.46, 0.45, 30.43], [5.36, 2.01, 30.42], [7.14, 0.48, 30.19], [7.66, 2.01, 29.66], [1.31, 3.45, 29.65], [3.04, 2.01, 29.95], [6.88, 3.53, 39.4], [0.51, 5.06, 39.46], [2.24, 3.54, 39.53], [2.8, 5.06, 39.01], [4.57, 6.58, 38.65], [6.4, 5.06, 38.78], [7.88, 5.06, 37.35], [1.63, 3.53, 37.29], [3.51, 5.06, 37.29], [3.88, 6.58, 36.49], [5.8, 5.06, 36.4], [7.67, 6.58, 36.33], [0.97, 3.53, 35.07], [2.85, 5.05, 35.01], [4.77, 3.53, 34.95], [5.14, 5.06, 34.16], [7.06, 6.57, 34.09], [0.82, 5.05, 34.02], [2.2, 5.06, 32.77], [4.1, 3.52, 32.71], [6.01, 5.06, 32.63], [6.38, 6.58, 31.81], [0.15, 5.06, 31.79], [2.02, 6.57, 31.7], [3.46, 3.57, 30.43], [5.3, 5.04, 30.47], [7.14, 3.54, 30.19], [7.6, 5.04, 29.52], [1.33, 6.55, 29.58], [3.17, 5.04, 29.61], [6.88, 6.58, 39.4], [0.51, 8.1, 39.46], [2.24, 6.58, 39.53], [2.8, 8.1, 39.01], [4.57, 9.62, 38.65], [6.4, 8.1, 38.78], [7.88, 8.1, 37.35], [1.63, 6.58, 37.29], [3.51, 8.1, 37.29], [3.88, 9.62, 36.49], [5.8, 8.1, 36.4], [7.67, 9.62, 36.33], [0.97, 6.57, 35.07], [2.85, 8.1, 35.01], [4.77, 6.58, 34.95], [5.15, 8.1, 34.16], [7.06, 9.62, 34.09], [0.82, 8.1, 34.02], [2.2, 8.1, 32.75], [4.09, 6.58, 32.71], [6.02, 8.1, 32.62], [6.38, 9.62, 31.81], [0.15, 8.1, 31.78], [2.02, 9.62, 31.7], [3.44, 6.57, 30.39], [5.3, 8.1, 30.46], [7.12, 6.57, 30.12], [7.59, 8.1, 29.52], [1.33, 9.65, 29.58], [3.18, 8.1, 29.6], [6.88, 9.62, 39.4], [0.51, 11.15, 39.46], [2.24, 9.62, 39.53], [2.8, 11.15, 39.01], [4.57, 0.49, 38.65], [6.4, 11.14, 38.78], [7.88, 11.15, 37.35], [1.63, 9.62, 37.29], [3.51, 11.14, 37.29], [3.88, 0.49, 36.49], [5.8, 11.15, 36.4], [7.67, 0.49, 36.33], [0.97, 9.62, 35.07], [2.85, 11.14, 35.01], [4.77, 9.62, 34.95], [5.14, 11.14, 34.16], [7.05, 0.48, 34.1], [0.82, 11.14, 34.02], [2.2, 11.13, 32.77], [4.09, 9.62, 32.71], [6.01, 11.14, 32.63], [6.37, 0.5, 31.84], [0.15, 11.14, 31.79], [2.02, 0.49, 31.76], [3.44, 9.63, 30.39], [5.3, 11.15, 30.47], [7.12, 9.63, 30.12], [7.6, 11.16, 29.52], [1.31, 0.57, 29.65], [3.17, 11.16, 29.61]], "largest_force_eV_per_A": 0.076}, "run_times": ["structure search with the learned potential PET-MAD and D3 (216 atoms): 400 s on 16 vCPUs (AMD EPYC).", "r²SCAN+rVV10 potentials and edges of a bulk crystal in our DFT code (2 atoms): 5 s on 16 vCPUs (AMD EPYC).", "HSE06 band edges of a bulk crystal in our DFT code (2 atoms): 5 s on 16 vCPUs (AMD EPYC).", "r²SCAN+rVV10 relaxation of a slab in our DFT code, 3 runs (96 to 216 atoms): 72 to 2,118 s each on 16 vCPUs (AMD EPYC, Intel Xeon).", "r²SCAN+rVV10 single point of a slab in our DFT code (216 atoms): 422 s on 60 vCPUs (Intel Xeon).", "r²SCAN+rVV10 single point of a slab in our DFT code, 2 runs (96 to 120 atoms): 56 to 243 s each on 16 vCPUs (AMD EPYC)."]}